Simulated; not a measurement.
{"property": "how strain changes a point defect's energies", "host": "α-quartz", "formula": "SiO2", "defect": "C on a site of O paired with N on a site of O", "symbol": "C_O–N_O", "method": "Plane-wave PAW DFT, in a supercell of 144 sites with one k-point away from Γ, Gaussian smearing of 0.01 eV and no symmetry, at 0 K and without vibrations, dispersion or spin–orbit coupling. Each charge starts from its own lowest site, structure and spin, which a search of many sites, rebonded shapes and random moves had found in r²SCAN and HSE06, without strain and with an older build. HSE06 relaxed the atoms to 0.005 eV/Å without strain, and to 0.01 at each strain of the series. DD-r²SCAN and r²SCAN each moved the atoms again, without strain. Each method has its own lattice and elastic constants, and its cutoff's middle is 510 eV in HSE06, 570 eV in DD-r²SCAN and 570 eV in r²SCAN. DD-r²SCAN is a dielectric-dependent global hybrid on r²SCAN, whose 41.7% of exact exchange is the inverse of r²SCAN's optical permittivity. G₀W₀ gives only the slope of the host's gap, on r²SCAN's orbitals and lattice and among 4×4×2 k-points, and warned that its gap or screening isn't converged. Each relaxed cell was searched for lower electronic states, with an open shell's net spin held. A strained one starts from the unstrained structure and magnetic order, so another form may come lower under strain. Dipoles come from the stress less the perfect supercell's, averaged over the defect's own symmetry. Charged formation energies have Kumagai and Oba's correction, with r²SCAN's static permittivity and its slope in the strain. Their dipoles take the band edge's own slope, in place of the program's estimated offset.", "known_error": "Against measurements, and as a share of their mean size, HSE06 missed the volumes of 12 dopants in Si, Ge, GaAs and diamond by 20% on average, the pressure shifts of 16 levels in Si, Ge, GaAs and InP by 19%, and the traceless dipoles of 6 defects in Si and diamond by 26%, with every clear sign right. Most of those levels' shifts are largely the band's own. No other host was checked, and so no oxide or nitride.", "definitions": "Strain and stress are positive in tension. The conventional cell's a lies along x and its b in the plane of x and y, and tensors are listed as xx, yy, zz, yz, xz and xy. The elastic dipole is minus the formation energy's slope in the strain, with the atoms' chemical potentials fixed. The relaxation volume is that energy's slope in the pressure, where 1 Å³ is 6.24 meV/GPa. It's the crystal's change of volume at a fixed number of sites. An atom's listed neighbours are only its nearest, and may leave out bonds that are over about a tenth longer. A charged defect's values depend on where its electrons go, and have the Fermi level tied to the valence band's top unless they name the conduction band. Where a strain splits either edge, dipoles and slopes take its mean, while the series takes the highest valence state and the lowest conduction one. Under biaxial strain the crystal is a film on the named plane with a free face, and under uniaxial stress a bar along the named direction with free sides, both by linear elasticity. Slopes are for the printed orientation under each equivalent plane or direction. The series takes at each sign the one that lowers the energy most, as if the defect could turn. Each charge is oriented and turned by itself, so the difference of two charges' printed slopes needn't be a level's. The values hold only for the printed form and its copies under the host's symmetry. Any form on an unlike site or along an unlike bond wasn't strained, though it can lie close in energy and have slopes of the other sign.", "notes": ["In this host relaxation volumes, and the slopes that follow from them, can depend on the supercell's size. In r²SCAN a larger supercell changed 5 of 14 tested states' relaxation volumes in this host by 12 to 26%.", "In HSE06's lowest form at the charge +1, the N that has 1 C at 1.32 Å also has 2 Si at 1.84 and 1.91 Å.", "A charged state's volume from the pressure series' energies is rough in this host. A level that involves a strongly relaxed state can depend on the cell. ", "By the search it can also take the charge -3, -1 and +3, at which it wasn't strained.", "All the methods share a supercell and k-point that needn't have the host's symmetry. Where an unpaired electron has nearly equal orbitals to choose from, that can pick one or turn the dipole.", "In HSE06 even the far atoms around the charge +1 moved by a mean 0.12 Å, so its dipole probably depends on the supercell.", "In HSE06 even the far atoms around the charge 0 moved by a mean 0.13 Å, so its dipole probably depends on the supercell."], "host_crystal": {"space_group": "P3_221", "a_b_c_Å": {"HSE06": [4.982, 4.982, 5.467], "DD-r²SCAN": [4.904, 4.904, 5.392], "r²SCAN": [4.919, 4.919, 5.416]}, "volume_per_atom_Å3": {"HSE06": 13.06, "DD-r²SCAN": 12.48, "r²SCAN": 12.61}, "bulk_modulus_GPa": {"HSE06": 32, "DD-r²SCAN": 36, "r²SCAN": 38}, "elastic_constants_in_HSE06_GPa": {"C11": 87, "C12": -3, "C13": 7, "C14": 20, "C24": -20, "C33": 94, "C44": 55, "C56": 20, "C66": 45}, "band_gap_eV": {"HSE06": 7.7, "DD-r²SCAN": 10.63, "r²SCAN": 6.61}, "gap_under_pressure_meV_per_GPa": {"HSE06": 105.0, "DD-r²SCAN": 129.0, "r²SCAN": 93.1, "G₀W₀": 77.2}, "dipole_to_add_per_unit_charge_for_the_conduction_band_in_HSE06_eV": [3.5, 3.5, 3.0, 0.0, 0.0, 0.0]}, "states": [{"charge": 1, "net_spin_μB": 0, "structure_in_HSE06": {"point_group_within_0.1_Å": "1", "in_words": "One C lies between the sites, with 1 N at 1.32 Å. One N lies between the sites, with 1 C at 1.32 Å. A site of O, which in the perfect crystal has 2 neighbours at a mean 1.61 Å, is empty, with 2 Si at 1.90 to 1.94 Å from its middle. A site of O, which in the perfect crystal has 2 neighbours at a mean 1.61 Å, is empty, with 1 Si at 1.42 Å and 1 Si at 1.86 Å from its middle. The host's other largest moves are O by 0.69 Å, O by 0.50 Å, O by 0.49 Å and Si by 0.48 Å.", "nearest_atoms_Å": ["C 0.33 0.10 -0.25", "N -0.75 -0.29 0.42", "Si -2.59 -0.47 -0.08", "Si -0.23 -1.03 2.03", "Si 0.23 1.36 -1.75", "Si 1.91 -0.95 0.31", "O -3.61 -0.73 1.15", "O 1.18 -1.65 1.58", "O -0.56 0.46 -2.81"]}, "Bader_charges_and_volumes_in_HSE06": "C -0.49 e and 15.0 Å³; N -1.76 e and 15.8 Å³; the perfect host's O -1.68 e and 18.2 Å³; the perfect host's Si +3.35 e and 2.7 Å³", "elastic_dipole_eV": {"HSE06": [-13.4, -1.6, -3.9, 3.7, 2.4, -2.9], "DD-r²SCAN": [-12.5, -1.1, -2.6, 3.4, 2.5, -2.4], "r²SCAN": [-11.4, -0.9, -2.0, 3.2, 2.7, -2.3]}, "relaxation_volume_Å3": {"HSE06": -32.4, "DD-r²SCAN": -24.9, "r²SCAN": -21.0}, "relaxation_volume_with_the_Fermi_level_at_the_conduction_band_Å3": {"HSE06": -15.6, "DD-r²SCAN": -4.2, "r²SCAN": -6.1}, "slopes_of_the_formation_energy": {"meV_per_%_of_biaxial_strain": {"(0 0 1)": {"HSE06": 144, "DD-r²SCAN": 131, "r²SCAN": 118}}, "meV_per_%_of_strain_under_uniaxial_stress": {"[1 0 0]": {"HSE06": 145, "DD-r²SCAN": 135, "r²SCAN": 122}, "[1 1 0]": {"HSE06": 65, "DD-r²SCAN": 49, "r²SCAN": 45}, "[0 1 0]": {"HSE06": -3, "DD-r²SCAN": -17, "r²SCAN": -19}}}}, {"charge": 0, "net_spin_μB": 1, "structure_in_HSE06": {"point_group_within_0.04_Å": "1", "in_words": "One C lies between the sites, with 1 N at 1.46 Å and 2 Si at 1.87 to 1.89 Å. One N has 1 C at 1.46 Å and 2 Si at 1.75 to 1.77 Å, and lies 0.66 Å from a site of O, which in the perfect crystal has 2 neighbours at a mean 1.61 Å. A site of O, which in the perfect crystal has 2 neighbours at a mean 1.61 Å, is empty, with 2 Si at 1.85 to 1.88 Å from its middle. The host's other largest moves are O by 0.65 Å, O by 0.54 Å, O by 0.50 Å and O by 0.48 Å. The largest moments, in μB, are 0.54 on C and 0.18 on N.", "nearest_atoms_Å": ["C -0.06 -0.04 -0.07", "N -1.26 -0.44 0.66", "Si -2.94 -0.66 0.14", "Si -0.71 -1.13 2.18", "Si -0.19 1.17 -1.50", "Si 1.41 -1.09 0.46", "O 1.15 1.81 -2.22", "O 0.71 -1.79 1.76", "O -0.98 0.36 -2.66", "O -4.02 -0.93 1.34"]}, "Bader_charges_and_volumes_in_HSE06": "C -1.14 e and 17.5 Å³; N -1.86 e and 16.1 Å³", "elastic_dipole_eV": {"HSE06": [-11.8, 0.3, -3.0, 4.3, 1.6, -3.5], "DD-r²SCAN": [-10.2, 1.1, -1.5, 3.8, 1.7, -3.0], "r²SCAN": [-9.1, 1.2, -1.0, 3.6, 2.0, -2.8]}, "relaxation_volume_Å3": {"HSE06": -24.9, "DD-r²SCAN": -16.4, "r²SCAN": -13.1}, "slopes_of_the_formation_energy": {"meV_per_%_of_biaxial_strain": {"(0 0 1)": {"HSE06": 110, "DD-r²SCAN": 88, "r²SCAN": 77}}, "meV_per_%_of_strain_under_uniaxial_stress": {"[1 0 0]": {"HSE06": 133, "DD-r²SCAN": 118, "r²SCAN": 105}, "[1 1 0]": {"HSE06": 50, "DD-r²SCAN": 34, "r²SCAN": 30}, "[0 1 0]": {"HSE06": -24, "DD-r²SCAN": -39, "r²SCAN": -39}}}}], "levels": [{"transition": "(+1/0)", "above_the_valence_band_eV": {"HSE06": 3.42, "DD-r²SCAN": 5.0, "r²SCAN": 2.59}, "growth_of_its_distance_from_the_valence_band_meV_per_GPa": {"HSE06": 47, "DD-r²SCAN": 53, "r²SCAN": 49}, "growth_of_its_distance_from_the_conduction_band_meV_per_GPa": {"HSE06": 58, "DD-r²SCAN": 76, "r²SCAN": 44}}], "agreement_of_the_methods": "Each of the defect's volumes and slopes has 3 methods. Of the 13 that aren't close to zero, they agree on every sign, and their range is a median 35% of the largest size. They agree on the order of the charges' volumes.", "series_in_HSE06": {"hydrostatic_pressure": {"volume_change_%": [-1.5, 0.0, 1.5], "pressure_GPa": [0.52, 0.0, -0.45], "band_gap_eV": [7.754, 7.702, 7.649], "charge_+1": {"change_in_formation_energy_meV": [-94, 0, 109], "the_same_at_the_conduction_band_meV": [-42, 0, 56], "mean_distance_from_C_to_its_1_nearest_N_Å": [1.323, 1.323, 1.324], "mean_distance_from_N_to_its_1_nearest_C_Å": [1.323, 1.323, 1.324]}, "charge_0": {"change_in_formation_energy_meV": [-69, 0, 85], "mean_distance_from_C_to_its_1_nearest_N_Å": [1.456, 1.459, 1.462], "mean_distance_from_N_to_its_1_nearest_C_Å": [1.456, 1.459, 1.462]}, "(+1/0)_above_the_valence_band_eV": [3.444, 3.419, 3.396]}, "biaxial_strain_on_(0 0 1)": {"strain_%": [-2.0, -1.0, 0.0, 1.0, 2.0], "stress_GPa": [-1.82, -0.88, 0.0, 0.78, 1.53], "volume_change_per_unit_strain": 1.85, "band_gap_eV": [7.834, 7.768, 7.702, 7.633, 7.55], "rise_of_the_valence_top_beyond_its_mean_slope_meV": [-1, -1, 0, 4, 21], "charge_+1": {"change_in_formation_energy_meV": [-278, -142, 0, 159, 374], "the_same_at_the_conduction_band_meV": [-146, -76, 0, 90, 221], "mean_distance_from_C_to_its_1_nearest_N_Å": [1.322, 1.322, 1.323, 1.324, 1.325], "mean_distance_from_N_to_its_1_nearest_C_Å": [1.322, 1.322, 1.323, 1.324, 1.325]}, "charge_0": {"change_in_formation_energy_meV": [-200, -105, 0, 126, 311], "mean_distance_from_C_to_its_1_nearest_N_Å": [1.452, 1.455, 1.459, 1.463, 1.47], "mean_distance_from_N_to_its_1_nearest_C_Å": [1.452, 1.455, 1.459, 1.463, 1.47]}, "(+1/0)_above_the_valence_band_eV": [3.498, 3.457, 3.419, 3.386, 3.357]}, "uniaxial_stress_along_[1 0 0]_unless_another_is_named": {"strain_%": [-1.0, 0.0, 1.0], "stress_GPa": [-0.8, 0.0, 0.8], "volume_change_per_unit_strain": 0.89, "band_gap_eV": [7.733, 7.702, 7.657], "rise_of_the_valence_top_beyond_its_mean_slope_meV": [0, 0, 13], "charge_+1": {"direction": ["[1 0 0]", null, "[0 1 0]"], "change_in_formation_energy_meV": [-139, 0, 13], "the_same_at_the_conduction_band_meV": [-108, 0, -33], "mean_distance_from_C_to_its_1_nearest_N_Å": [1.323, 1.323, 1.323], "mean_distance_from_N_to_its_1_nearest_C_Å": [1.323, 1.323, 1.323]}, "charge_0": {"direction": ["[1 0 0]", null, "[0 1 0]"], "change_in_formation_energy_meV": [-123, 0, -21], "mean_distance_from_C_to_its_1_nearest_N_Å": [1.456, 1.459, 1.46], "mean_distance_from_N_to_its_1_nearest_C_Å": [1.456, 1.459, 1.46]}, "(+1/0)_above_the_valence_band_eV": [3.435, 3.419, 3.386]}}, "run_times": ["HSE06 relaxation and search for lower states of the perfect supercell, in the DFT code (144 atoms): 24 s on one H200.", "HSE06 relaxation and search for lower states, in the DFT code, 2 runs (144 atoms): 33 to 36 s each on one H100.", "HSE06 relaxations and searches for lower states under strain of the perfect supercell, in the DFT code (144 atoms): 37 s on one H100.", "HSE06 relaxations and searches for lower states under strain of the perfect supercell, in the DFT code, 3 runs (144 atoms): 38 to 68 s each on one H200.", "HSE06 relaxations and searches for lower states under strain, in the DFT code, 2 runs (144 atoms): 132 to 157 s each on one H100.", "DD-r²SCAN relaxation and search for lower states of the perfect supercell, in the DFT code (144 atoms): 47 s on one H200.", "DD-r²SCAN relaxation and search for lower states, in the DFT code, 2 runs (144 atoms): 41 to 50 s each on one H100.", "r²SCAN relaxation and search for lower states of the perfect supercell, in the DFT code (144 atoms): 97 s on 8 vCPUs (AMD EPYC).", "r²SCAN relaxation and search for lower states, in the DFT code, 2 runs (144 atoms): 238 to 484 s each on 8 vCPUs (AMD EPYC 9755, Intel Xeon)."]}